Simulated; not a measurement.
{"formula": "Ca2Ir3Ga5", "space_group": "Ibam", "property": "plasma frequency and Fermi velocity", "method": {"name": "r²SCAN", "program": "The DFT code and BoltzTraP2 26.3.1", "known_error": "In our tests on 28 metals, its plasma frequencies missed the measured ones by 13% in the median and were mostly too high, most of all in the magnets Fe and FeSn, at 1.7 and 2.6 times the measured."}, "notes": ["BoltzTraP2 interpolated the bands from 1926 irreducible k-points. The sums over the Fermi surface are at 300 K, without spin–orbit coupling. The plasma frequency is Drude's, unscreened. All electrons are taken to have one mean free path λ, which isn't calculated. Correlations that make electrons heavier are left out."], "structure": {"cell": {"a": 9.736, "b": 12.756, "c": 5.809}, "sites": [["Ca", "8j", 0.2289, 0.3543, 0], ["Ir", "4a", 0, 0, 0.25], ["Ir", "8j", 0.0827, 0.6497, 0], ["Ga", "4b", 0.5, 0, 0.25], ["Ga", "8g", 0, 0.2027, 0.25], ["Ga", "8j", 0.182, 0.0828, 0]], "relaxed_in": "r²SCAN", "starting_structure": "a guess, made by putting other elements into another crystal's structure, and relaxing or resizing it with learned potentials"}, "values": {"plasma_frequency_eV": 2.5, "rms_fermi_velocity_1e5_m_per_s": 2.96, "resistivity_times_mean_free_path_1e-16_ohm_m2": 25.8, "lowest_plasma_frequency_eV": 2.32, "highest_plasma_frequency_eV": 2.75, "resistivity_times_mean_free_path_along_best_axis_1e-16_ohm_m2": 21.1, "resistivity_times_mean_free_path_along_worst_axis_1e-16_ohm_m2": 29.6}, "ground_state": {"method": "r²SCAN", "program": "dft", "energy_above_hull_meV_per_atom": 0, "magnetic_order": "none"}, "notes_on_the_results": {"notes": ["The plasma frequency is 2.75 eV along a, 2.41 along b and 2.32 along c, with a root mean square of 2.50. On their own k-mesh, these sums have 0.49 states per eV and atom at the Fermi level.", "The resistivity times λ is 21.1 × 10⁻¹⁶ Ω m² along a, 28.3 along c and 29.6 along b, with a harmonic mean of 25.8."]}, "run_times": {"this_property": ["r²SCAN single point with band energies, 10 runs (20 atoms, 135 k-points): from 18 s (bands at 51 k-points) to 2.3 min (bands at 963 k-points) on 16 vCPUs (AMD EPYC), summing to 11 min.", "BoltzTraP2, band interpolation and Boltzmann transport, 5 runs (20 atoms, 8 bands): from 3 s (51 irreducible k-points) to 20 s (1,926 irreducible k-points) on 4 vCPUs (Intel Xeon), summing to 35 s.", "Together these used 3.0 vCPU-hours."]}}